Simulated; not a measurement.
{"series": "Ordered monolayers: R = octyl; bare Re(0001); 3.81 molecules per nm²", "what_changes": "the head", "about": "These values are gathered from the members' own records, and the series may have further members that aren't given here. A pair of members is compared in the methods that have both. The methods disagree on it if two put it in opposite orders, each by more than any stated margin, and it's otherwise too close to tell if one is within that margin. Signs are counted likewise. A percentage is null where the mean size is within the margin. Agreement between methods doesn't show that they're right.", "quantities": [{"quantity": "the energy of the equation, per molecule, in eV", "methods_and_checks": ["Plane-wave PAW DFT in VASP 6.6.1, at 0 K with no vibrations. rev-vdW-DF2 relaxed the structures, and r²SCAN+rVV10, optB88-vdW and BEEF-vdW are single points on those. These calculations missed our marks against measured monolayers, as their changes of work function are off by 69 to 87%, mostly too negative, and their energies are unchecked. A second, harder search of 55 random layers found a packing over 0.1 eV lower for 3 of them, by up to 0.3 eV (16%). It moved their changes of work function, which depend strongly on the packing, by about 0.14 eV (12%) on average, and by up to 1.6 eV."], "members": [{"member": "R–COOH → RCOO* + ½ H₂", "rev-vdW-DF2": -2.05, "r²SCAN+rVV10": -2.21, "optB88-vdW": -2.38, "BEEF-vdW": -1.63}, {"member": "R–NH₂ → RNH₂*", "rev-vdW-DF2": -1.67, "r²SCAN+rVV10": -1.77, "optB88-vdW": -1.9, "BEEF-vdW": -1.16}, {"member": "R–PO(OH)₂ → RPO₃H* + ½ H₂", "rev-vdW-DF2": -2.84, "r²SCAN+rVV10": -3.09, "optB88-vdW": -3.15, "BEEF-vdW": -2.19}, {"member": "R–SH → RS* + ½ H₂", "rev-vdW-DF2": -2.75, "r²SCAN+rVV10": -2.93, "optB88-vdW": -2.89, "BEEF-vdW": -2.22}], "agreement": {"margin": 0.1, "all methods": {"on_each_member's_sign": {"agree": 4, "disagree": 0}, "on_each_pair's_order": {"agree": 5, "disagree": 0, "too_close_to_tell": 1}}, "r²SCAN+rVV10 against rev-vdW-DF2": {"on_each_member's_sign": {"agree": 4, "disagree": 0}, "on_each_pair's_order": {"agree": 5, "disagree": 0, "too_close_to_tell": 1}, "mean_difference": -0.173, "mean_absolute_difference_as_percent_of_the_mean_size": 7.4, "mean_absolute_difference_in_changes_between_members_as_percent_of_their_mean_size": 11.2}, "optB88-vdW against rev-vdW-DF2": {"on_each_member's_sign": {"agree": 4, "disagree": 0}, "on_each_pair's_order": {"agree": 5, "disagree": 0, "too_close_to_tell": 1}, "mean_difference": -0.253, "mean_absolute_difference_as_percent_of_the_mean_size": 10.8, "mean_absolute_difference_in_changes_between_members_as_percent_of_their_mean_size": 15.4}, "BEEF-vdW against rev-vdW-DF2": {"on_each_member's_sign": {"agree": 4, "disagree": 0}, "on_each_pair's_order": {"agree": 5, "disagree": 0, "too_close_to_tell": 1}, "mean_difference": 0.527, "mean_absolute_difference_as_percent_of_the_mean_size": 22.7, "mean_absolute_difference_in_changes_between_members_as_percent_of_their_mean_size": 16.9}}}, {"quantity": "the change of work function, in eV", "methods_and_checks": ["Plane-wave PAW DFT in VASP 6.6.1, at 0 K with no vibrations. rev-vdW-DF2 relaxed the structures, and r²SCAN+rVV10, optB88-vdW and BEEF-vdW are single points on those. These calculations missed our marks against measured monolayers, as their changes of work function are off by 69 to 87%, mostly too negative, and their energies are unchecked. A second, harder search of 55 random layers found a packing over 0.1 eV lower for 3 of them, by up to 0.3 eV (16%). It moved their changes of work function, which depend strongly on the packing, by about 0.14 eV (12%) on average, and by up to 1.6 eV."], "members": [{"member": "R–COOH → RCOO* + ½ H₂", "rev-vdW-DF2": -1.66, "r²SCAN+rVV10": -1.76, "optB88-vdW": -1.59, "BEEF-vdW": -1.54}, {"member": "R–NH₂ → RNH₂*", "rev-vdW-DF2": -2.64, "r²SCAN+rVV10": -2.73, "optB88-vdW": -2.62, "BEEF-vdW": -2.6}, {"member": "R–PO(OH)₂ → RPO₃H* + ½ H₂", "rev-vdW-DF2": -2.45, "r²SCAN+rVV10": -2.49, "optB88-vdW": -2.39, "BEEF-vdW": -2.3}, {"member": "R–SH → RS* + ½ H₂", "rev-vdW-DF2": -1.66, "r²SCAN+rVV10": -1.71, "optB88-vdW": -1.61, "BEEF-vdW": -1.51}], "agreement": {"margin": 0.3, "all methods": {"on_each_member's_sign": {"agree": 4, "disagree": 0}, "on_each_pair's_order": {"agree": 4, "disagree": 0, "too_close_to_tell": 2}}, "r²SCAN+rVV10 against rev-vdW-DF2": {"on_each_member's_sign": {"agree": 4, "disagree": 0}, "on_each_pair's_order": {"agree": 4, "disagree": 0, "too_close_to_tell": 2}, "mean_difference": -0.07, "mean_absolute_difference_as_percent_of_the_mean_size": 3.3, "mean_absolute_difference_in_changes_between_members_as_percent_of_their_mean_size": 5.9}, "optB88-vdW against rev-vdW-DF2": {"on_each_member's_sign": {"agree": 4, "disagree": 0}, "on_each_pair's_order": {"agree": 4, "disagree": 0, "too_close_to_tell": 2}, "mean_difference": 0.05, "mean_absolute_difference_as_percent_of_the_mean_size": 2.4, "mean_absolute_difference_in_changes_between_members_as_percent_of_their_mean_size": 4.3}, "BEEF-vdW against rev-vdW-DF2": {"on_each_member's_sign": {"agree": 4, "disagree": 0}, "on_each_pair's_order": {"agree": 4, "disagree": 0, "too_close_to_tell": 2}, "mean_difference": 0.115, "mean_absolute_difference_as_percent_of_the_mean_size": 5.5, "mean_absolute_difference_in_changes_between_members_as_percent_of_their_mean_size": 9.7}}}]}